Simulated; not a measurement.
{"material": "P6₃/mmc V₂AlC(0001) on F-43m ZrCoBi(110)", "family": "metals on semiconductors and insulators", "design": {"substrate": "ZrCoBi", "film": "V2AlC", "fit": 1}, "method": "One abrupt interface between two stoichiometric slabs in vacuum, at 0 K, with the film strained to the substrate. Indices are on the axes of each space group's standard setting. Each crystal was relaxed beforehand in r²SCAN+rVV10 in VASP. The learned potential PET-MAD ranked its faces and endings, and with D3 chose the arrangement, and but for magnetic metals and some other magnets set the film's thinning and inner displacements and each slab's far face, which DFT holds as they are. r²SCAN+rVV10 in our DFT code (PAW, 480 eV, dipole correction) relaxed up to 6 Å on each side of the interface, and the same atoms of each slab alone, for up to three pairs of endings. The values are those of the pair with the highest work of separation less the cost of its two cuts, which is the potential's less what the bare slabs gain in DFT. Band edges are those of the unstrained bulk crystals in HSE06, plus any spin–orbit shift from r²SCAN in VASP, lined up by the atoms' potentials in each slab's middle, and followed to the interface along any field there.", "check_against_measurements": {"summary": "The barriers were compared with published measurements on 249 pairs, whatever face was measured and with a pair's two barriers related by its measured gap, and were 0.45 eV off for electrons and 0.53 for holes (root mean square), with the largest misses on wide gaps. Their differences between two substrates under one metal beat predicting none, though for electrons only narrowly without the gaps of over 5 eV, but those between two metals on one substrate didn't: they were 0.44 eV off against 0.38, though 70% of those measured at 0.2 eV or more had the right sign. The works were compared with those of 62 pairs, mostly from liquid drops on ceramics or glass and then raised by 28% (the median by which the solid metals' calculated surface energies exceed their liquids' measured surface tensions), and were 0.76 J/m² too high on average, most of all on nitrides, SiC and diamond, and their differences were worse than predicting none (1.04 against 0.54 J/m²). The dipole is unchecked. Where two metals' barriers were calculated to differ by 0.65 eV or more, the measured difference was typically a third of that, so a ranking of metals is the calculation's, and may not hold in real contacts. The 25 electron barriers that were calculated at 0.6 eV or less, with 1.5 eV or more for holes, were 0.5 eV too low on average. About a fifth of the library was added after this comparison: most of its magnets, ordered alloys and semimetals, every crystal of over 24 atoms, and those with Pr, Nd or a noble gas. Eleven electron barriers with those metals, seven of them Cr's, were then 0.77 eV off, or 0.43 without Cr on BN, which was 2.2 eV too low. Three more were stopped unfinished.", "properties": {"electron barrier": {"bar": "missed, with an error in a change of substrate of 0.63 eV, against a bar of 0.40 and 1.31 for predicting no change", "least_change_taken_as_resolved": "0.65 eV"}, "hole barrier": {"bar": "missed, with an error in a change of substrate of 0.80 eV, against a bar of 0.40 and 1.71 for predicting no change", "least_change_taken_as_resolved": "0.8 eV"}}, "failed": {"a barrier's change between two metals on one substrate": "an error of 0.44 eV, against a bar of 0.40 and 0.38 for predicting no change", "work of separation": "an error in a change of 1.04 J/m², against a bar of 0.45 and 0.54 for predicting no change"}}, "known_limit": "Against measurements of liquid metals on crystals with a gap, this method's works of separation did worse than predicting no change. They are those of ideal, clean faces, and can be many times the measured ones, above all on diamond, SiC and nitrides. Our DFT code often warns that a k-mesh, which is shifted off Γ, lacks the crystal's symmetry. For 107 bulk crystals with that warning, the HSE06 gaps were within 0.1 eV of VASP's. Its effect on the slabs is untested.", "warnings": ["Nothing tests how far the two crystals would react in time, or whether this interface could be grown. Other faces, endings or oxygen contents can give very different values."], "caution": "Some of these results are doubtful; see the notes after them.", "substrate": {"formula": "ZrCoBi", "space_group": "F-43m", "lattice_lengths_A": [6.167, 6.167, 6.167], "face": "(110)", "cells_in_the_ending": 1, "outer_planes_before_relaxing": "ZrCoBi, ZrCoBi at 2.2 Å", "on_the_relaxed_bare_face": "each element's outermost atom lies at a depth of 0.0 Å for Bi, 0.4 Å for Zr and 0.5 Å for Co", "hse06_gap_eV": 1.3, "r2scan_rvv10_gap_without_spin_orbit_coupling_eV": 1.14, "spin_orbit_coupling_included": true, "bare_ionisation_energy_eV": 4.5, "bare_electron_affinity_eV": 3.2}, "film": {"formula": "V2AlC", "space_group": "P6_3/mmc", "lattice_lengths_A": [2.88, 2.88, 13.097], "face": "(0001)", "cells_in_the_ending": 1, "outer_planes_before_relaxing": "V, C at 1.1 Å, V at 2.3 Å", "on_the_relaxed_bare_face": "each element's outermost atom lies at a depth of 0.0 Å for V, 1.0 Å for C and 4.3 Å for Al", "note": "The lattice lengths are the unstrained crystal's, and the bare levels the strained film's.", "bare_work_function_eV": 4.83}, "fit": "11 cells of V₂AlC(0001) on 3 of ZrCoBi(110), with [5-4-10] along [1-1-2], in 80.7 Å² and 187 atoms; the film is strained by +4.4% and −2.1% in the plane and −0.6% along its normal", "values": {"electron_barrier_eV": 0.35, "hole_barrier_eV": 0.95, "work_of_separation_J_per_m2": 3.73, "shortest_distance_across_A": 2.41, "interface_dipole_eV": 1.28}, "standard_errors": {}, "definitions": {"electron_barrier_eV": "The substrate's conduction edge less the Fermi level.", "hole_barrier_eV": "The Fermi level less the substrate's valence edge.", "work_of_separation_J_per_m2": "The energy to part the interface into two relaxed slabs, with the film still strained.", "shortest_distance_across_A": "The shortest distance between an atom of the substrate and one of the film.", "interface_dipole_eV": "How far joining raises the film's levels against the substrate's, from where a common vacuum level puts them."}, "search": ["the learned potential PET-MAD, with D3's dispersion, relaxed 32 placings of 2 pairs of endings, and has a work of separation of 4.16 J/m² for this one", "ZrCoBi ends, before relaxing and in one cell of its face, in ZrCoBi, ZrCoBi at 2.2 Å", "V₂AlC ends, before relaxing and in one cell of its face, in V, C at 1.1 Å, V at 2.3 Å"], "other_endings": ["in the same DFT with V₂AlC ending in Al, V at 2.1 Å, which ranks 1.07 J/m² behind: electron barrier 0.17 eV, hole barrier 1.12 eV, dipole +0.93 eV and work of separation 2.62 J/m², with a bare work function of 4.31 eV for V₂AlC and Al–Co nearest across (its joined cell's furthest atom, of Co, moved 0.43 Å; less sure, for a field in a slab and states deep in a bare slab's gap)"], "bonding": "shortest distance across 2.41 Å (V–Co, the film's atom first); contacts within 1.17 times their covalent radii and 0.7 Å of both atoms' shortest: V–Co 12.4 per nm² at 2.41–3.22 Å, V–Bi 8.7 per nm² at 2.71–2.97 Å, V–Zr 11.2 per nm² at 2.73–3.38 Å", "structure": {"cell_A": [[4.361, 6.167, 0.0], [-8.722, 6.167, 0.0], [0.0, 0.0, 50.4]], "symbols": "Zr Co Bi Zr Co Bi Zr Co Bi Zr Co Bi Zr Co Bi Zr Co Bi Zr Co Bi Zr Co Bi Zr Co Bi Zr Co Bi Zr Co Bi Zr Co Bi Zr Co Bi Zr Co Bi Zr Co Bi Zr Co Bi Zr Co Bi Zr Co Bi Zr Co Bi Zr Co Bi Zr Co Bi Zr Co Bi Zr Co Bi Zr Co Bi Zr Co Bi Zr Co Bi Zr Co Bi Zr Co Bi Zr Co Bi Zr Co Bi Zr Co Bi Zr Co Bi Zr Co Bi Al V C V Al V C V Al V C V Al V C V Al V C V Al V C V Al V C V Al V C V Al V C V Al V C V Al V C V Al V C V Al V C V Al V C V Al V C V Al V C V Al V C V Al V C V Al V C V Al V C V Al V C V Al V C V", "substrate_atoms": 99, "positions_from_the_learned_potential_A": [[-4.36, 6.14, 7.96], [-2.18, 10.78, 8.02], [-4.36, 9.21, 7.58], [-2.18, 9.27, 9.91], [-4.36, 7.67, 9.96], [-6.54, 6.2, 10.06], [-4.36, 6.15, 12.19], [-2.18, 10.79, 12.19], [-4.36, 9.24, 12.14], [-2.18, 9.25, 14.34], [-4.36, 7.71, 14.34], [-2.18, 6.17, 14.34], [-4.36, 12.33, 16.52], [-6.54, 4.63, 16.52], [-4.36, 9.25, 16.52], [-2.18, 9.25, 18.7], [-4.36, 7.71, 18.7], [-2.18, 6.17, 18.7], [-4.36, 6.17, 20.88], [-2.18, 10.79, 20.88], [-4.36, 9.25, 20.88], [-2.18, 9.25, 23.06], [-4.36, 7.71, 23.06], [-2.18, 6.17, 23.06], [-4.37, 6.17, 25.23], [-2.18, 10.79, 25.25], [-4.35, 9.26, 25.21], [-2.19, 9.24, 27.41], [-4.36, 7.71, 27.35], [-2.17, 6.14, 27.38], [-4.28, 6.04, 29.51], [-2.2, 10.79, 29.79], [-4.45, 9.2, 29.55], [-4.36, 12.3, 7.96], [2.18, 4.61, 8.02], [-0.0, 3.04, 7.58], [2.18, 3.11, 9.91], [-0.0, 1.5, 9.96], [2.18, 6.2, 10.06], [-4.36, 12.32, 12.19], [2.18, 4.62, 12.19], [-0.0, 3.07, 12.14], [-6.54, 9.25, 14.34], [0.0, 1.54, 14.34], [-6.54, 6.17, 14.34], [-0.0, 6.17, 16.52], [2.18, 4.63, 16.52], [0.0, 3.08, 16.52], [-6.54, 9.25, 18.7], [0.0, 1.54, 18.7], [-6.54, 6.17, 18.7], [0.0, 0.0, 20.88], [2.18, 4.63, 20.88], [-0.0, 3.08, 20.88], [-6.54, 9.25, 23.06], [0.0, 1.54, 23.06], [-6.54, 6.17, 23.06], [-8.71, 6.18, 25.23], [2.18, 4.62, 25.22], [-0.01, 3.1, 25.21], [-6.53, 9.25, 27.35], [0.01, 1.54, 27.34], [-6.54, 6.13, 27.44], [-0.0, 0.03, 29.55], [2.18, 4.72, 29.71], [0.04, 3.05, 29.54], [-0.0, 6.14, 7.96], [-2.18, 4.61, 8.02], [-0.0, 9.21, 7.58], [-2.18, 3.11, 9.91], [-0.0, 7.67, 9.96], [-2.18, 6.2, 10.06], [0.0, 6.15, 12.19], [-2.18, 4.62, 12.19], [-0.0, 9.24, 12.14], [-2.18, 3.08, 14.34], [0.0, 7.71, 14.34], [2.18, 6.17, 14.34], [-4.36, 6.17, 16.52], [-2.18, 4.63, 16.52], [0.0, 9.25, 16.52], [-2.18, 3.08, 18.7], [-0.0, 7.71, 18.7], [2.18, 6.17, 18.7], [0.0, 6.17, 20.88], [-2.18, 4.63, 20.88], [0.0, 9.25, 20.88], [-2.18, 3.08, 23.06], [-0.0, 7.71, 23.06], [2.18, 6.17, 23.06], [0.01, 6.18, 25.22], [-2.18, 4.62, 25.23], [-4.37, 3.1, 25.22], [-2.19, 3.07, 27.39], [-0.01, 7.72, 27.35], [2.18, 6.15, 27.4], [-0.01, 6.13, 29.51], [-2.14, 4.57, 29.7], [0.01, 9.14, 29.6], [-2.15, 7.32, 42.82], [-0.44, 7.5, 40.62], [-1.5, 8.8, 39.51], [-2.17, 7.3, 38.39], [-0.47, 7.48, 36.25], [-2.17, 7.31, 34.11], [-1.5, 8.82, 33.0], [-0.4, 7.53, 31.94], [-1.75, 4.52, 42.82], [-0.05, 4.7, 40.62], [-1.11, 6.0, 39.51], [-1.77, 4.5, 38.39], [-0.08, 4.67, 36.25], [-1.78, 4.5, 34.1], [-1.08, 6.01, 33.01], [-0.05, 4.71, 31.88], [0.23, 9.0, 42.82], [-2.43, 3.02, 40.62], [-3.49, 4.32, 39.51], [0.21, 8.98, 38.39], [-2.46, 2.99, 36.25], [0.23, 9.0, 34.1], [-3.47, 4.33, 32.95], [-2.39, 3.06, 31.82], [1.02, 3.4, 42.82], [-5.99, 9.74, 40.62], [1.67, 4.88, 39.51], [1.0, 3.38, 38.39], [-6.02, 9.72, 36.25], [0.99, 3.37, 34.09], [1.66, 4.88, 33.0], [-6.02, 9.78, 31.87], [-1.36, 1.72, 42.82], [0.35, 1.89, 40.62], [-0.71, 3.19, 39.51], [-1.38, 1.69, 38.39], [0.32, 1.87, 36.25], [-1.41, 1.7, 34.1], [-0.72, 3.19, 32.98], [0.32, 1.83, 31.96], [0.62, 6.2, 42.82], [2.33, 6.38, 40.62], [1.27, 7.68, 39.51], [0.61, 6.18, 38.39], [2.3, 6.35, 36.25], [0.62, 6.19, 34.1], [1.29, 7.7, 32.96], [2.32, 6.35, 31.87], [-4.93, 8.44, 42.82], [-3.22, 8.62, 40.62], [-4.28, 9.92, 39.51], [-4.94, 8.42, 38.39], [-3.25, 8.6, 36.25], [-4.96, 8.42, 34.09], [-4.29, 9.9, 32.97], [-3.19, 8.6, 31.91], [-7.31, 6.76, 42.82], [-5.6, 6.94, 40.62], [-6.66, 8.24, 39.51], [-7.32, 6.74, 38.39], [-5.63, 6.91, 36.25], [-7.31, 6.75, 34.13], [-6.67, 8.25, 32.95], [-5.61, 6.92, 31.87], [3.4, 5.08, 42.82], [-3.61, 11.43, 40.62], [-0.31, 0.39, 39.51], [3.38, 5.06, 38.39], [-3.64, 11.4, 36.25], [3.37, 5.04, 34.11], [-0.33, 0.36, 33.04], [-3.55, 11.41, 31.97], [-4.53, 5.64, 42.82], [-2.82, 5.82, 40.62], [-3.88, 7.12, 39.51], [-4.55, 5.62, 38.39], [-2.85, 5.79, 36.25], [-4.52, 5.62, 34.1], [-3.89, 7.12, 32.98], [-2.76, 5.84, 31.89], [-2.55, 10.13, 42.82], [-5.2, 4.14, 40.62], [-6.26, 5.44, 39.51], [-2.56, 10.1, 38.39], [-5.23, 4.11, 36.25], [-2.57, 10.1, 34.13], [-6.24, 5.46, 33.05], [-5.25, 4.19, 31.93]], "relaxed_positions_A": [[-4.36, 6.14, 7.96], [-2.18, 10.78, 8.02], [-4.36, 9.21, 7.58], [-2.18, 9.27, 9.91], [-4.36, 7.67, 9.96], [-6.54, 6.2, 10.06], [-4.36, 6.15, 12.19], [-2.18, 10.79, 12.19], [-4.36, 9.24, 12.14], [-2.18, 9.25, 14.34], [-4.36, 7.71, 14.34], [-2.18, 6.17, 14.34], [-4.36, 12.33, 16.52], [-6.54, 4.63, 16.52], [-4.36, 9.25, 16.52], [-2.18, 9.25, 18.7], [-4.36, 7.71, 18.7], [-2.18, 6.17, 18.7], [-4.36, 6.17, 20.88], [-2.18, 10.79, 20.88], [-4.36, 9.25, 20.88], [-2.18, 9.25, 23.06], [-4.36, 7.71, 23.06], [-2.18, 6.17, 23.06], [-4.37, 6.17, 25.24], [-2.18, 10.79, 25.26], [-4.36, 9.26, 25.22], [-2.2, 9.25, 27.44], [-4.36, 7.71, 27.37], [-2.17, 6.16, 27.39], [-4.3, 6.0, 29.52], [-2.2, 10.82, 29.81], [-4.44, 9.17, 29.58], [-4.36, 12.3, 7.96], [2.18, 4.61, 8.02], [-0.0, 3.04, 7.58], [2.18, 3.11, 9.91], [-0.0, 1.5, 9.96], [2.18, 6.2, 10.06], [-4.36, 12.32, 12.19], [2.18, 4.62, 12.19], [-0.0, 3.07, 12.14], [-6.54, 9.25, 14.34], [0.0, 1.54, 14.34], [-6.54, 6.17, 14.34], [0.0, 6.17, 16.52], [2.18, 4.63, 16.52], [0.0, 3.08, 16.52], [-6.54, 9.25, 18.7], [0.0, 1.54, 18.7], [-6.54, 6.17, 18.7], [0.0, 0.0, 20.88], [2.18, 4.63, 20.88], [0.0, 3.08, 20.88], [-6.54, 9.25, 23.06], [0.0, 1.54, 23.06], [-6.54, 6.17, 23.06], [-8.72, 6.17, 25.24], [2.18, 4.62, 25.24], [-0.01, 3.1, 25.21], [-6.55, 9.26, 27.37], [0.01, 1.56, 27.35], [-6.54, 6.16, 27.44], [0.0, 0.02, 29.57], [2.18, 4.69, 29.77], [0.04, 3.04, 29.57], [-0.0, 6.14, 7.96], [-2.18, 4.61, 8.02], [-0.0, 9.21, 7.58], [-2.18, 3.11, 9.91], [-0.0, 7.67, 9.96], [-2.18, 6.2, 10.06], [0.0, 6.15, 12.19], [-2.18, 4.62, 12.19], [-0.0, 9.24, 12.14], [-2.18, 3.08, 14.34], [0.0, 7.71, 14.34], [2.18, 6.17, 14.34], [-4.36, 6.17, 16.52], [-2.18, 4.63, 16.52], [0.0, 9.25, 16.52], [-2.18, 3.08, 18.7], [0.0, 7.71, 18.7], [2.18, 6.17, 18.7], [0.0, 6.17, 20.88], [-2.18, 4.63, 20.88], [0.0, 9.25, 20.88], [-2.18, 3.08, 23.06], [0.0, 7.71, 23.06], [2.18, 6.17, 23.06], [0.01, 6.18, 25.23], [-2.18, 4.62, 25.24], [-4.37, 3.09, 25.23], [-2.18, 3.07, 27.41], [-0.01, 7.72, 27.37], [2.18, 6.16, 27.42], [-0.03, 6.12, 29.54], [-2.18, 4.56, 29.76], [-0.0, 9.1, 29.63], [-2.15, 7.32, 42.85], [-0.44, 7.49, 40.65], [-1.51, 8.79, 39.54], [-2.17, 7.29, 38.43], [-0.47, 7.47, 36.28], [-2.15, 7.32, 34.14], [-1.48, 8.84, 33.03], [-0.38, 7.54, 31.97], [-1.76, 4.51, 42.85], [-0.05, 4.69, 40.65], [-1.11, 5.99, 39.54], [-1.77, 4.49, 38.43], [-0.08, 4.66, 36.28], [-1.77, 4.51, 34.13], [-1.06, 6.02, 33.04], [-0.02, 4.72, 31.92], [0.23, 9.0, 42.85], [-2.43, 3.01, 40.65], [-3.49, 4.31, 39.54], [0.21, 8.98, 38.43], [-2.46, 2.98, 36.28], [0.25, 9.01, 34.13], [-3.45, 4.34, 32.98], [-2.38, 3.07, 31.84], [1.02, 3.39, 42.85], [-5.99, 9.74, 40.65], [1.67, 4.87, 39.54], [1.0, 3.37, 38.43], [-6.02, 9.71, 36.28], [1.01, 3.38, 34.13], [1.69, 4.89, 33.03], [-6.03, 9.79, 31.87], [-1.36, 1.71, 42.85], [0.35, 1.89, 40.65], [-0.71, 3.19, 39.54], [-1.38, 1.69, 38.43], [0.32, 1.86, 36.28], [-1.38, 1.71, 34.14], [-0.71, 3.2, 33.0], [0.33, 1.83, 31.99], [0.62, 6.19, 42.85], [2.33, 6.37, 40.65], [1.27, 7.67, 39.54], [0.61, 6.17, 38.43], [2.3, 6.35, 36.28], [0.63, 6.19, 34.14], [1.3, 7.7, 33.0], [2.35, 6.38, 31.92], [-4.93, 8.44, 42.85], [-3.22, 8.62, 40.65], [-4.28, 9.92, 39.54], [-4.94, 8.41, 38.43], [-3.25, 8.59, 36.28], [-4.95, 8.43, 34.12], [-4.28, 9.91, 32.99], [-3.16, 8.62, 31.93], [-7.31, 6.76, 42.85], [-5.6, 6.93, 40.65], [-6.66, 8.23, 39.54], [-7.32, 6.73, 38.43], [-5.63, 6.91, 36.28], [-7.31, 6.76, 34.17], [-6.66, 8.25, 32.98], [-5.61, 6.91, 31.91], [3.4, 5.07, 42.85], [-3.62, 11.42, 40.65], [-0.32, 0.38, 39.54], [3.38, 5.05, 38.43], [-3.65, 11.39, 36.28], [3.39, 5.04, 34.14], [-0.31, 0.37, 33.08], [-3.53, 11.44, 32.0], [-4.53, 5.63, 42.85], [-2.82, 5.81, 40.65], [-3.88, 7.11, 39.54], [-4.55, 5.61, 38.43], [-2.85, 5.79, 36.28], [-4.51, 5.64, 34.14], [-3.88, 7.13, 33.0], [-2.73, 5.86, 31.91], [-2.55, 10.12, 42.85], [-5.2, 4.13, 40.65], [-6.26, 5.43, 39.54], [-2.57, 10.1, 38.43], [-5.23, 4.1, 36.28], [-2.56, 10.1, 34.15], [-6.23, 5.46, 33.09], [-5.21, 4.2, 31.95]], "largest_force_eV_per_A": 0.042}, "notes_on_the_results": {"warnings": ["The slab of ZrCoBi carries a field, by which its levels are put 0.19 eV lower at the interface than in its middle. The values are less sure for that.", "Alone, the slab of ZrCoBi has states deep in its gap, as a face that isn't fully reconstructed does. Its bare levels, the dipole and the work may therefore be far from a real surface's, and so may the line-up where the crystals hardly bond."]}, "run_times": ["structure search with the learned potential PET-MAD and D3 (187 atoms): 191 s on 16 vCPUs (AMD EPYC).", "r²SCAN+rVV10 potentials and edges of a bulk crystal in our DFT code (3 atoms): 6 s on 16 vCPUs (AMD EPYC).", "HSE06 band edges of a bulk crystal in our DFT code (3 atoms): 12 s on 16 vCPUs (Intel Xeon).", "r²SCAN+rVV10 relaxation of a slab in our DFT code, 5 runs (88 to 187 atoms): 42 to 682 s each on 16 vCPUs (AMD EPYC).", "r²SCAN+rVV10 single point of a slab in our DFT code, 2 runs (187 atoms): 284 to 374 s each on 60 vCPUs (AMD EPYC, Intel Xeon).", "r²SCAN+rVV10 single point of a slab in our DFT code, 3 runs (88 to 99 atoms): 89 to 275 s each on 16 vCPUs (AMD EPYC, Intel Xeon)."]}